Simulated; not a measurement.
{"material": "F-43m BP(110) on P6₃/m Si₃N₄(10-10)", "family": "junctions of semiconductors and insulators", "design": {"substrate": "Si3N4", "film": "BP", "fit": 1}, "method": "One abrupt interface between two stoichiometric slabs in vacuum, at 0 K, with the film strained to the substrate. Indices are on the axes of each space group's standard setting. Each crystal was relaxed beforehand in r²SCAN+rVV10 in VASP. The learned potential PET-MAD ranked its faces and endings, and with D3 chose the arrangement, and but for magnetic metals and some other magnets set the film's thinning and inner displacements and each slab's far face, which DFT holds as they are. r²SCAN+rVV10 in our DFT code (PAW, 480 eV, dipole correction) relaxed up to 6 Å on each side of the interface, and the same atoms of each slab alone, for up to three pairs of endings. The values are those of the pair with the highest work of separation less the cost of its two cuts, which is the potential's less what the bare slabs gain in DFT. Band edges are those of the unstrained bulk crystals in HSE06, plus any spin–orbit shift from r²SCAN in VASP, lined up by the atoms' potentials in each slab's middle, and followed to the interface along any field there.", "check_against_measurements": {"summary": "The valence offsets were compared with published measurements on 103 pairs, whatever face was measured, and the conduction offsets on 40, many of them derived from measured gaps. They were 0.91 and 0.93 eV off (root mean square). Half of the valence offsets were within 0.38 eV, but 19 missed by over 1 eV, and the worst by 3.9 eV. Sorted afterwards, those with a face that is said to be made neutral by a partly filled plane, or with a warning of a field, did no better than predicting no change, and those with a gap of over 6 eV were about 1.2 eV off. The work and the dipole are unchecked. About a fifth of the library was added after this comparison: most of its magnets, ordered alloys and semimetals, every crystal of over 24 atoms, and those with Pr, Nd or a noble gas.", "properties": {"valence offset": {"bar": "missed, with a mean error in a change of 0.92 eV, against a bar of 0.35 and 1.76 for predicting no change", "least_change_taken_as_resolved": "0.95 eV"}, "conduction offset": {"bar": "missed, with a mean error in a change of 0.70 eV, against a bar of 0.35 and 1.42 for predicting no change", "least_change_taken_as_resolved": "0.95 eV"}}}, "known_limit": "Our DFT code often warns that a k-mesh, which is shifted off Γ, lacks the crystal's symmetry. For 107 bulk crystals with that warning, the HSE06 gaps were within 0.1 eV of VASP's. Its effect on the slabs is untested.", "warnings": ["Nothing tests how far the two crystals would react in time, or whether this interface could be grown. Other faces, endings or oxygen contents can give very different values."], "caution": "Some of these results are doubtful; see the notes after them.", "substrate": {"formula": "Si3N4", "space_group": "P6_3/m", "lattice_lengths_A": [7.597, 7.597, 2.903], "face": "(10-10)", "cells_in_the_ending": 1, "outer_planes_before_relaxing": "Si, N₃ at 0.6 Å, Si at 1.1 Å, Si at 1.5 Å", "on_the_relaxed_bare_face": "each element's outermost atom lies at a depth of 0.0 Å for N and 0.1 Å for Si", "hse06_gap_eV": 5.79, "r2scan_rvv10_gap_without_spin_orbit_coupling_eV": 4.97, "spin_orbit_coupling_included": false, "bare_ionisation_energy_eV": 7.53, "bare_electron_affinity_eV": 1.73}, "film": {"formula": "BP", "space_group": "F-43m", "lattice_lengths_A": [4.527, 4.527, 4.527], "face": "(110)", "cells_in_the_ending": 1, "outer_planes_before_relaxing": "BP, BP at 1.6 Å", "on_the_relaxed_bare_face": "each element's outermost atom lies at a depth of 0.0 Å for P and 0.5 Å for B", "note": "The lattice lengths are the unstrained crystal's, and the bare levels the strained film's.", "hse06_gap_eV": 1.95, "r2scan_rvv10_gap_without_spin_orbit_coupling_eV": 1.38, "spin_orbit_coupling_included": false, "bare_ionisation_energy_eV": 6.15, "bare_electron_affinity_eV": 4.2}, "fit": "3 cells of BP(110) on 2 of Si₃N₄(10-10), with [1-1-2] along [0001], in 44.1 Å² and 168 atoms; the film is strained by +4.7% and −3.1% in the plane and −0.2% along its normal", "values": {"valence_offset_eV": 1.31, "conduction_offset_eV": -2.53, "work_of_separation_J_per_m2": 2.24, "shortest_distance_across_A": 1.55, "interface_dipole_eV": -0.07, "alignment": "straddling (type I), with the lower conduction edge in BP and the higher valence edge in BP"}, "standard_errors": {}, "definitions": {"valence_offset_eV": "The film's valence edge less the substrate's.", "conduction_offset_eV": "The film's conduction edge less the substrate's.", "work_of_separation_J_per_m2": "The energy to part the interface into two relaxed slabs, with the film still strained.", "shortest_distance_across_A": "The shortest distance between an atom of the substrate and one of the film.", "interface_dipole_eV": "How far joining raises the film's levels against the substrate's, from where a common vacuum level puts them."}, "search": ["the learned potential PET-MAD, with D3's dispersion, relaxed 32 placings, and has a work of separation of 2.36 J/m² for this one", "Si₃N₄ ends, before relaxing and in one cell of its face, in Si, N₃ at 0.6 Å, Si at 1.1 Å, Si at 1.5 Å", "BP ends, before relaxing and in one cell of its face, in BP, BP at 1.6 Å"], "other_endings": [], "bonding": "shortest distance across 1.55 Å (B–N, the film's atom first); contacts within 1.17 times their covalent radii and 0.7 Å of both atoms' shortest: B–N 2.3 per nm² at 1.55 Å, P–N 2.3 per nm² at 1.78 Å, B–Si 2.3 per nm² at 2.03 Å, P–Si 2.3 per nm² at 2.22 Å", "structure": {"cell_A": [[5.805, 0.0, 0.0], [0.0, 7.597, 0.0], [0.0, 0.0, 53.76]], "symbols": "Si N N N Si Si N N Si Si N N N Si Si N N N Si Si N N Si Si N N N Si Si N N N Si Si N N Si Si N N N Si Si N N N Si Si N N Si Si N N N Si Si N N N Si Si N N Si Si N N N Si Si N N N Si Si N N Si Si N N N Si B P B P B P B P B P B P B P B P B P B P B P B P B P B P B P B P B P B P B P B P B P B P B P B P B P B P B P B P B P B P B P B P B P B P B P B P B P B P B P B P B P B P", "substrate_atoms": 84, "positions_from_the_learned_potential_A": [[0.72, 7.37, 6.88], [2.18, 3.79, 6.7], [2.18, 6.57, 6.82], [0.73, 1.39, 7.0], [2.18, 2.33, 7.41], [2.18, 5.01, 7.77], [0.73, 5.27, 8.73], [2.18, 2.35, 9.16], [0.73, 2.41, 10.11], [0.72, 5.4, 10.47], [2.18, 6.23, 10.91], [0.73, 1.01, 11.12], [0.73, 3.8, 11.13], [2.18, 0.22, 11.62], [0.73, 3.58, 12.85], [2.18, 7.6, 13.33], [2.18, 2.78, 13.35], [0.73, 5.17, 13.55], [2.18, 6.0, 14.0], [2.18, 1.38, 14.37], [0.73, 1.41, 15.32], [2.18, 6.19, 15.73], [0.73, 6.22, 16.67], [0.73, 1.59, 17.05], [2.18, 2.43, 17.5], [0.73, 4.82, 17.7], [0.73, 0.0, 17.72], [2.18, 4.01, 18.2], [0.73, 7.38, 19.43], [2.18, 3.81, 19.9], [2.18, 6.58, 19.97], [0.73, 1.38, 20.12], [2.18, 2.23, 20.54], [2.18, 5.16, 20.98], [0.72, 5.17, 21.93], [2.16, 2.53, 22.25], [0.72, 2.4, 23.19], [0.72, 5.19, 23.66], [2.2, 5.99, 24.07], [0.67, 0.78, 23.79], [0.79, 3.63, 24.39], [2.16, 0.1, 24.24], [3.63, 7.37, 6.88], [5.08, 3.79, 6.7], [5.08, 6.57, 6.82], [3.63, 1.39, 7.0], [5.08, 2.33, 7.41], [5.08, 5.01, 7.77], [3.63, 5.27, 8.73], [5.08, 2.35, 9.16], [3.63, 2.41, 10.11], [3.63, 5.4, 10.47], [5.08, 6.23, 10.91], [3.63, 1.01, 11.12], [3.63, 3.8, 11.13], [5.08, 0.22, 11.62], [3.63, 3.58, 12.85], [5.08, 7.6, 13.33], [5.08, 2.78, 13.35], [3.63, 5.17, 13.55], [5.08, 6.0, 14.0], [5.08, 1.38, 14.37], [3.63, 1.41, 15.32], [5.08, 6.19, 15.73], [3.63, 6.22, 16.67], [3.63, 1.59, 17.05], [5.08, 2.43, 17.5], [3.63, 4.82, 17.7], [3.63, 0.0, 17.72], [5.08, 4.01, 18.2], [3.63, 7.38, 19.43], [5.08, 3.81, 19.89], [5.08, 6.58, 19.96], [3.63, 1.38, 20.13], [5.09, 2.23, 20.54], [5.08, 5.16, 20.97], [3.63, 5.11, 21.95], [5.1, 2.53, 22.24], [3.63, 2.35, 23.12], [3.65, 5.14, 23.69], [5.06, 6.02, 24.14], [3.61, 0.7, 23.57], [3.71, 3.51, 24.44], [5.0, 0.14, 24.46], [5.17, 6.34, 46.59], [3.44, 5.63, 47.06], [2.44, 6.16, 45.36], [0.55, 5.55, 45.34], [5.34, 6.17, 43.74], [3.42, 5.56, 43.75], [2.44, 6.16, 42.15], [0.52, 5.56, 42.15], [5.34, 6.16, 40.55], [3.42, 5.56, 40.55], [2.44, 6.16, 38.96], [0.52, 5.56, 38.96], [5.34, 6.16, 37.36], [3.42, 5.56, 37.36], [2.44, 6.16, 35.76], [0.52, 5.56, 35.76], [5.34, 6.16, 34.17], [3.42, 5.56, 34.16], [2.44, 6.16, 32.57], [0.52, 5.56, 32.57], [5.34, 6.16, 31.01], [3.43, 5.55, 30.99], [2.44, 6.16, 29.42], [0.52, 5.56, 29.44], [5.33, 6.19, 27.9], [3.51, 5.48, 27.86], [2.31, 6.25, 26.69], [0.61, 5.55, 26.51], [1.3, 1.28, 46.59], [5.37, 0.57, 47.06], [4.38, 1.1, 45.36], [2.49, 0.48, 45.34], [1.47, 1.1, 43.74], [5.35, 0.49, 43.75], [4.37, 1.1, 42.15], [2.45, 0.49, 42.15], [1.47, 1.1, 40.55], [5.35, 0.49, 40.55], [4.37, 1.1, 38.96], [2.45, 0.49, 38.96], [1.47, 1.1, 37.36], [5.35, 0.49, 37.36], [4.37, 1.1, 35.76], [2.45, 0.49, 35.76], [1.47, 1.1, 34.17], [5.35, 0.49, 34.16], [4.37, 1.1, 32.57], [2.45, 0.49, 32.57], [1.47, 1.1, 30.98], [5.36, 0.49, 30.99], [4.39, 1.1, 29.4], [2.46, 0.5, 29.4], [1.46, 1.13, 27.83], [5.38, 0.52, 27.83], [4.45, 1.03, 26.22], [2.57, 0.48, 26.37], [3.24, 3.81, 46.59], [1.5, 3.1, 47.06], [0.51, 3.63, 45.36], [4.43, 3.01, 45.34], [3.4, 3.63, 43.74], [1.48, 3.03, 43.75], [0.5, 3.63, 42.15], [4.39, 3.02, 42.15], [3.41, 3.63, 40.55], [1.48, 3.02, 40.55], [0.5, 3.63, 38.96], [4.39, 3.02, 38.96], [3.41, 3.63, 37.36], [1.48, 3.02, 37.36], [0.5, 3.63, 35.76], [4.39, 3.02, 35.76], [3.41, 3.63, 34.17], [1.48, 3.02, 34.16], [0.5, 3.63, 32.57], [4.39, 3.02, 32.57], [3.4, 3.63, 30.94], [1.48, 3.03, 30.93], [0.5, 3.64, 29.3], [4.38, 3.01, 29.32], [3.39, 3.59, 27.66], [1.46, 3.05, 27.62], [0.45, 3.7, 25.89], [4.38, 3.02, 26.0]], "relaxed_positions_A": [[0.72, 7.37, 6.88], [2.18, 3.79, 6.7], [2.18, 6.57, 6.82], [0.73, 1.39, 7.0], [2.18, 2.33, 7.41], [2.18, 5.01, 7.77], [0.73, 5.27, 8.73], [2.18, 2.35, 9.16], [0.73, 2.41, 10.11], [0.72, 5.4, 10.47], [2.18, 6.23, 10.91], [0.73, 1.01, 11.12], [0.73, 3.8, 11.13], [2.18, 0.22, 11.62], [0.73, 3.58, 12.85], [2.18, 7.6, 13.33], [2.18, 2.78, 13.35], [0.73, 5.17, 13.55], [2.18, 6.0, 14.0], [2.18, 1.38, 14.37], [0.73, 1.41, 15.32], [2.18, 6.19, 15.73], [0.73, 6.22, 16.67], [0.73, 1.59, 17.05], [2.18, 2.43, 17.5], [0.73, 4.82, 17.7], [0.73, 0.0, 17.72], [2.18, 4.01, 18.2], [0.73, 7.38, 19.43], [2.17, 3.81, 19.89], [2.18, 6.58, 19.96], [0.73, 1.37, 20.12], [2.18, 2.23, 20.56], [2.17, 5.16, 20.98], [0.72, 5.17, 21.93], [2.17, 2.52, 22.27], [0.73, 2.42, 23.22], [0.71, 5.23, 23.67], [2.2, 6.02, 24.07], [0.68, 0.82, 23.87], [0.79, 3.67, 24.41], [2.17, 0.12, 24.3], [3.63, 7.37, 6.88], [5.08, 3.79, 6.7], [5.08, 6.57, 6.82], [3.63, 1.39, 7.0], [5.08, 2.33, 7.41], [5.08, 5.01, 7.77], [3.63, 5.27, 8.73], [5.08, 2.35, 9.16], [3.63, 2.41, 10.11], [3.63, 5.4, 10.47], [5.08, 6.23, 10.91], [3.63, 1.01, 11.12], [3.63, 3.8, 11.13], [5.08, 0.22, 11.62], [3.63, 3.58, 12.85], [5.08, 7.6, 13.33], [5.08, 2.78, 13.35], [3.63, 5.17, 13.55], [5.08, 6.0, 14.0], [5.08, 1.38, 14.37], [3.63, 1.41, 15.32], [5.08, 6.19, 15.73], [3.63, 6.22, 16.67], [3.63, 1.59, 17.05], [5.08, 2.43, 17.5], [3.63, 4.82, 17.7], [3.63, 0.0, 17.72], [5.08, 4.01, 18.2], [3.63, 7.38, 19.43], [5.08, 3.81, 19.89], [5.08, 6.58, 19.96], [3.63, 1.38, 20.13], [5.09, 2.22, 20.55], [5.07, 5.16, 20.97], [3.62, 5.1, 21.93], [5.1, 2.52, 22.25], [3.64, 2.36, 23.14], [3.64, 5.17, 23.68], [5.03, 6.06, 24.07], [3.62, 0.74, 23.66], [3.72, 3.54, 24.46], [5.03, 0.15, 24.54], [5.23, 6.38, 46.65], [3.49, 5.67, 47.12], [2.5, 6.2, 45.42], [0.61, 5.59, 45.41], [5.39, 6.2, 43.8], [3.47, 5.6, 43.81], [2.49, 6.2, 42.21], [0.57, 5.59, 42.21], [5.39, 6.2, 40.62], [3.47, 5.59, 40.62], [2.49, 6.2, 39.02], [0.57, 5.59, 39.02], [5.39, 6.2, 37.42], [3.47, 5.59, 37.42], [2.49, 6.2, 35.83], [0.57, 5.59, 35.83], [5.39, 6.2, 34.23], [3.47, 5.59, 34.23], [2.49, 6.2, 32.63], [0.57, 5.59, 32.63], [5.4, 6.2, 31.07], [3.48, 5.59, 31.05], [2.48, 6.21, 29.47], [0.57, 5.6, 29.49], [5.4, 6.23, 27.97], [3.59, 5.5, 27.91], [2.35, 6.29, 26.82], [0.62, 5.72, 26.44], [1.36, 1.32, 46.65], [5.43, 0.6, 47.12], [4.43, 1.14, 45.42], [2.54, 0.52, 45.41], [1.52, 1.14, 43.8], [5.41, 0.53, 43.81], [4.43, 1.14, 42.21], [2.5, 0.53, 42.21], [1.52, 1.14, 40.62], [5.41, 0.53, 40.62], [4.43, 1.14, 39.02], [2.5, 0.53, 39.02], [1.52, 1.14, 37.42], [5.41, 0.53, 37.42], [4.43, 1.14, 35.83], [2.5, 0.53, 35.83], [1.52, 1.14, 34.23], [5.41, 0.53, 34.23], [4.43, 1.14, 32.63], [2.5, 0.53, 32.63], [1.52, 1.14, 31.04], [5.41, 0.53, 31.05], [4.43, 1.14, 29.46], [2.51, 0.54, 29.45], [1.49, 1.19, 27.88], [5.41, 0.56, 27.88], [4.47, 1.08, 26.27], [2.61, 0.5, 26.44], [3.29, 3.85, 46.65], [1.55, 3.14, 47.12], [0.56, 3.67, 45.42], [4.48, 3.05, 45.41], [3.46, 3.67, 43.8], [1.54, 3.07, 43.81], [0.56, 3.67, 42.21], [4.44, 3.06, 42.21], [3.46, 3.67, 40.62], [1.54, 3.06, 40.62], [0.56, 3.67, 39.02], [4.44, 3.06, 39.02], [3.46, 3.67, 37.42], [1.54, 3.06, 37.42], [0.56, 3.67, 35.83], [4.44, 3.06, 35.83], [3.46, 3.67, 34.23], [1.54, 3.06, 34.23], [0.56, 3.67, 32.63], [4.44, 3.06, 32.63], [3.46, 3.67, 31.0], [1.53, 3.06, 30.99], [0.55, 3.68, 29.35], [4.43, 3.04, 29.37], [3.44, 3.61, 27.71], [1.5, 3.1, 27.65], [0.48, 3.79, 25.92], [4.42, 3.07, 26.02]], "largest_force_eV_per_A": 0.043}, "notes_on_the_results": {"warnings": ["Alone, the slab of Si₃N₄ has states deep in its gap, as a face that isn't fully reconstructed does. Its bare levels, the dipole and the work may therefore be far from a real surface's, and so may the line-up where the crystals hardly bond."]}, "run_times": ["structure search with the learned potential PET-MAD and D3 (168 atoms): 366 s on 16 vCPUs (Intel Xeon).", "r²SCAN+rVV10 potentials and edges of a bulk crystal in our DFT code, 2 runs (2 to 14 atoms): 6 to 7 s each on 16 vCPUs (AMD EPYC, Intel Xeon).", "HSE06 band edges of a bulk crystal in our DFT code, 2 runs (2 to 14 atoms): 7 to 12 s each on 16 vCPUs (AMD EPYC, Intel Xeon).", "r²SCAN+rVV10 relaxation of a slab in our DFT code, 3 runs (84 to 168 atoms): 44 to 292 s each on 16 vCPUs (AMD EPYC).", "r²SCAN+rVV10 single point of a slab in our DFT code, 3 runs (84 to 168 atoms): 28 to 155 s each on 16 vCPUs (AMD EPYC)."]}